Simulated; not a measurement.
{"reaction": "MoH2Cp2 + Cl → MoHCp2 + HCl", "what": "Abstraction in the gas: Cl takes H from Mo.", "abbreviations": {"Cp": "cyclopentadienyl, C5H5"}, "about": "One reaction of two uncharged molecules in the gas. The first is a precursor for atomic layer or chemical vapour deposition, a fragment of one or the product of its earlier exchanges, and the other a co-reactant, etchant, by-product or radical that it may meet. Such reactions run where doses overlap, and are only analogues of those on a surface. The reaction was listed by rule, so the same pair may react faster in another way, and its molecules may never have been made. Each is taken as a monomer, though some, such as BH3 and many of Al's, dimerise. Formulas show which atoms are joined, and no multiple bonds.", "method": {"program": "PySCF 2.15.1, in Gaussian basis sets with density fitting. Elements beyond Kr have scalar-relativistic core potentials, and lighter ones no relativity.", "search": "The learned potential OrbMol-v2 searched each molecule's shapes, conformers and spins. It sought the path from random guesses with the bonds half made, and by drawing the free molecules together, and followed each saddle down on both sides. Isomers of one complex are taken to interconvert freely.", "structures": "The lowest few forms of each molecule and the lowest path's saddles were relaxed in ωB97X-D3(BJ), in def2-TZVP with def2-SVP on C and H. So were that path's intermediates, and the reactants' complex and the deepest one where the potential binds them by over 34 kJ/mol, in one whole spin. That functional also gave the harmonic vibrations (by finite differences), the dipoles, the Mayer bond orders and the Hirshfeld charges, whose free atoms are spherical, spin-restricted Hartree–Fock ones.", "energies": "Single points on those structures in def2-TZVPD, with no counterpoise correction. ωB97M-V is the main method, and each molecule has the spin that is lowest in it. Open shells are unrestricted, and so is a singlet saddle, pair's complex or molecule with a partly filled d shell, where ωB97X-D3(BJ) finds that lower. Those states were tested for stability only in that functional, from which the others start. The d⁰ molecules of Cr, Ru and Os were tested too, unless a doubt says otherwise, but are taken as open shells only where all four functionals prefer that by 8 kJ/mol or more, since exact exchange favours it. Other singlet molecules are restricted and untested. r²SCAN has no exact exchange, and usually puts barriers too low. Spin–orbit coupling is left out, but for the levels of free O, OH and halogen atoms, which are from separate first-order PBE0 runs in our DFT code.", "thermal_terms": "Ideal gases at 1 bar, of rigid rotors with unscaled harmonic vibrations, each in one conformer. The entropy of modes under about 100 cm⁻¹ is damped by Grimme's formula. All the methods share these terms.", "rates": "Transition-state theory from the free reactants over each saddle, with Eckart's tunnelling. That is in series with their meeting, as hard spheres 5 Å across, and with the products' parting, by detailed balance with such a meeting (or for a single product, with its falling apart at kT/h). They're forward rates, in the limit of high pressure, with any complex in a steady state. An error of 10 kJ/mol changes one eightfold at 300 °C. The shared entropies' error can be tenfold too, and isn't in the spread."}, "known_errors": ["Against measurements on small molecules, ωB97M-V missed three of our five marks. Its reaction enthalpies are off by 7 kJ/mol on average (8%) in 27 cases with no transition metal, which passed, and by 20 (24%) in 14 with one, which missed. Its 16 rates of abstraction are off threefold on average, which passed. Its 12 other rates are off twentyfold, and their changes between like cases by 106%, which missed. The worst are its only two of transition metals: Ti(NMe2)4 with NH3 is ten million times too slow, for no known reason, and Fe(CO)4 with H2, which changes spin, 20,000 times too fast. Its 20 activation energies are off by 7 kJ/mol (42%), which missed. In that order CCSD(T), which lacks that Ti case, is off by 6%, 16%, elevenfold, eightfold and 21%. Four more cases have no calculated rate. Nearly all the rates are of silanes and germanes, and none is of Mo, W, Ru, Rh or Ir, nor of an exchange between centres, a silylation, an addition to an oxo or a transfer of O.", "In 47 random cases with a rate, most of them small, a separate search from other random starts gave one over ten times higher in 1 (2%), by 300,000 times, and over ten times lower in 2.", "DFT refines only the potential's lowest saddle for a stage, unless that fails. "], "molecules": {"MoH2Cp2": {"spin": "singlet", "reacting_bonds": ["Mo–H 1.67 Å, order 0.84"], "charges_e": ["Mo +0.35"], "dipole_D": 1.38, "symmetry_number": 2}, "Cl": {"spin": "doublet", "dipole_D": 0.0, "symmetry_number": 1}, "MoHCp2": {"spin": "doublet", "charges_e": ["Mo +0.36"], "dipole_D": 0.87, "symmetry_number": 2}, "HCl": {"spin": "singlet", "reacting_bonds": ["Cl–H 1.28 Å, order 0.99"], "charges_e": ["Cl -0.13"], "dipole_D": 1.26, "symmetry_number": 1}}, "reaction_enthalpy_at_298_K_kJ_mol": {"ωB97M-V": -154.6, "PW6B95-D3(BJ)": -149.9, "PBE0-D3(BJ)": -151.5, "r²SCAN-D4": -147.6, "range": "7.0 kJ/mol, 5% of their mean size", "signs": "agree"}, "of_which_zero_point_kJ_mol": -7.7, "reaction_entropy_at_298_K_J_mol_K": 32.1, "ωB97M-V_reaction_free_energy_at_1_bar_kJ_mol": {"100 °C": -166.4, "200 °C": -169.3, "300 °C": -172.1, "400 °C": -174.7}, "paths": [{"whole_spin": "doublet", "tries": 88, "path": "The lowest found. A lower one may exist.", "stages": [{"no_barrier": "On the potential the free reactants can fall together into the products' complex with no barrier. ωB97X-D3(BJ) single points at 10 places on that approach, from -100 to -177 kJ/mol over those molecules in their lowest spins, show none over 4 kJ/mol, though one between two of them wouldn't show, and that functional and basis tend to bind more than ωB97M-V does."}], "lowest_complexes_found": [{"what": "the products' complex", "enthalpy_over_the_free_reactants_at_298_K_kJ_mol": {"ωB97M-V": -186.0, "PW6B95-D3(BJ)": -181.7, "PBE0-D3(BJ)": -188.8, "r²SCAN-D4": -184.5, "range": "7.1 kJ/mol, 4% of their mean size", "signs": "agree"}, "entropy_at_298_K_J_mol_K": -93.4, "parting": ["Mo–H 2.59 Å, order 0.07"], "forming": ["Cl–H 1.32 Å, order 0.88"], "charge_on_the_first_reactants_atoms_e": 0.19, "spin_on_them": 1.0}, {"what": "the reactants' complex", "enthalpy_over_the_free_reactants_at_298_K_kJ_mol": {"ωB97M-V": -152.6, "PW6B95-D3(BJ)": -158.6, "PBE0-D3(BJ)": -157.3, "r²SCAN-D4": -167.6, "range": "15.0 kJ/mol, 9% of their mean size", "signs": "agree"}, "entropy_at_298_K_J_mol_K": -110.7, "parting": ["Mo–H 1.66 Å, order 0.83"], "forming": ["Cl–H 2.61 Å, order 0.00"], "other_bonds_between_the_two": ["Mo–Cl 2.97 Å, order 0.54"], "charge_on_the_first_reactants_atoms_e": 0.49, "spin_on_them": 0.78}]}], "rates": {"no_saddle": "The methods enter only by the reaction's free energy, so their agreement says nothing of the rate's error.", "°C": [100, 200, 300, 400], "log10_rate_constant_cm3_per_molecule_and_s": {"hard spheres": [-9.4, -9.3, -9.3, -9.3]}, "ωB97M-V_log10_chance_per_collision": [0.0, 0.0, 0.0, 0.0], "ωB97M-V_limited_at_300_°C_by": "the reactants' meeting, so this is only a ceiling, and the need to line up can make the real rate far lower"}, "run_times": ["search over shapes, conformers and spins, with the learned potential OrbMol-v2, 3 runs (2 to 23 atoms): 10 to 190 s each on 4 vCPUs (AMD EPYC, Intel Xeon).", "ωB97X-D3(BJ) relaxations and vibrations, and single points in four functionals, in PySCF, 2 runs (22 to 23 atoms): 2,501 to 4,331 s each on 8 vCPUs (AMD EPYC).", "ωB97X-D3(BJ) relaxations and vibrations, and single points in four functionals, in PySCF, 2 runs (1 to 2 atoms): 4 to 8 s each on 4 vCPUs (AMD EPYC).", "search for a reaction's path, with the learned potential OrbMol-v2 (24 atoms): 924 s on 16 vCPUs (AMD EPYC).", "ωB97X-D3(BJ) single points along a path, in PySCF (24 atoms): 1,111 s on 8 vCPUs (AMD EPYC).", "ωB97X-D3(BJ) relaxation of a complex, its vibrations, and single points in four functionals, in PySCF, 2 runs (24 atoms): 4,431 to 4,569 s each on 8 vCPUs (AMD EPYC, Intel Xeon)."]}